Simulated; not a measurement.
{"material": "Pa-3 SrN₂O₆(110) on I4/m Ga₂Te₅(101)", "family": "junctions of semiconductors and insulators", "design": {"substrate": "Ga2Te5", "film": "SrN2O6", "fit": 1}, "method": "One abrupt interface between two stoichiometric slabs in vacuum, at 0 K, with the film strained to the substrate. Indices are on the axes of each space group's standard setting. Each crystal was relaxed beforehand in r²SCAN+rVV10 in VASP. The learned potential PET-MAD ranked its faces and endings, and with D3 chose the arrangement, and but for magnetic metals and some other magnets set the film's thinning and inner displacements and each slab's far face, which DFT holds as they are. r²SCAN+rVV10 in our DFT code (PAW, 480 eV, dipole correction) relaxed up to 6 Å on each side of the interface, and the same atoms of each slab alone, for up to three pairs of endings. The values are those of the pair with the highest work of separation less the cost of its two cuts, which is the potential's less what the bare slabs gain in DFT. Band edges are those of the unstrained bulk crystals in HSE06, plus any spin–orbit shift from r²SCAN in VASP, lined up by the atoms' potentials in each slab's middle, and followed to the interface along any field there.", "check_against_measurements": {"summary": "The valence offsets were compared with published measurements on 103 pairs, whatever face was measured, and the conduction offsets on 40, many of them derived from measured gaps. They were 0.91 and 0.93 eV off (root mean square). Half of the valence offsets were within 0.38 eV, but 19 missed by over 1 eV, and the worst by 3.9 eV. Sorted afterwards, those with a face that is said to be made neutral by a partly filled plane, or with a warning of a field, did no better than predicting no change, and those with a gap of over 6 eV were about 1.2 eV off. The work and the dipole are unchecked. About a fifth of the library was added after this comparison: most of its magnets, ordered alloys and semimetals, every crystal of over 24 atoms, and those with Pr, Nd or a noble gas.", "properties": {"valence offset": {"bar": "missed, with a mean error in a change of 0.92 eV, against a bar of 0.35 and 1.76 for predicting no change", "least_change_taken_as_resolved": "0.95 eV"}, "conduction offset": {"bar": "missed, with a mean error in a change of 0.70 eV, against a bar of 0.35 and 1.42 for predicting no change", "least_change_taken_as_resolved": "0.95 eV"}}}, "warnings": ["Only those faces of SrN₂O₆ that have small cells were tried, so it may have one of lower energy.", "Nothing tests how far the two crystals would react in time, or whether this interface could be grown. Other faces, endings or oxygen contents can give very different values."], "caution": "Some of these results are doubtful; see the notes after them.", "substrate": {"formula": "Ga2Te5", "space_group": "I4/m", "lattice_lengths_A": [8.016, 8.016, 6.861], "face": "(101)", "cells_in_the_ending": 1, "outer_planes_before_relaxing": "Te, Ga at 0.4 Å, Te at 0.8 Å, Te at 1.7 Å", "on_the_relaxed_bare_face": "each element's outermost atom lies at a depth of 0.0 Å for Te and 1.4 Å for Ga", "hse06_gap_eV": 1.5, "r2scan_rvv10_gap_without_spin_orbit_coupling_eV": 1.18, "spin_orbit_coupling_included": true, "bare_ionisation_energy_eV": 5.44, "bare_electron_affinity_eV": 3.94}, "film": {"formula": "SrN2O6", "space_group": "Pa-3", "lattice_lengths_A": [7.684, 7.684, 7.684], "face": "(110)", "cells_in_the_ending": 1, "outer_planes_before_relaxing": "O₃, NO at 0.4 Å, Sr₂N₂O₂ at 1.4 Å, O₂ at 1.6 Å", "on_the_relaxed_bare_face": "each element's outermost atom lies at a depth of 0.0 Å for O, 0.5 Å for N and 2.0 Å for Sr", "note": "The lattice lengths are the unstrained crystal's, and the bare levels the strained film's.", "hse06_gap_eV": 5.78, "r2scan_rvv10_gap_without_spin_orbit_coupling_eV": 4.31, "spin_orbit_coupling_included": true, "bare_ionisation_energy_eV": 9.23, "bare_electron_affinity_eV": 3.45}, "fit": "1 cell of SrN₂O₆(110) on 2 of Ga₂Te₅(101), with [001] along [010], in 84.6 Å² and 196 atoms; the film is strained by +4.3% and −2.9% in the plane and +0.8% along its normal", "values": {"valence_offset_eV": -4.26, "conduction_offset_eV": 0.03, "work_of_separation_J_per_m2": 0.18, "shortest_distance_across_A": 2.17, "interface_dipole_eV": -0.46, "alignment": "between types I and II, as the two conduction edges are nearly level"}, "standard_errors": {}, "definitions": {"valence_offset_eV": "The film's valence edge less the substrate's.", "conduction_offset_eV": "The film's conduction edge less the substrate's.", "work_of_separation_J_per_m2": "The energy to part the interface into two relaxed slabs, with the film still strained.", "shortest_distance_across_A": "The shortest distance between an atom of the substrate and one of the film.", "interface_dipole_eV": "How far joining raises the film's levels against the substrate's, from where a common vacuum level puts them."}, "search": ["the learned potential PET-MAD, with D3's dispersion, relaxed 32 placings, and has a work of separation of 0.28 J/m² for this one", "Ga₂Te₅ ends, before relaxing and in one cell of its face, in Te, Ga at 0.4 Å, Te at 0.8 Å, Te at 1.7 Å", "SrN₂O₆ ends, before relaxing and in one cell of its face, in O₃, NO at 0.4 Å, Sr₂N₂O₂ at 1.4 Å, O₂ at 1.6 Å"], "other_endings": [], "bonding": "shortest distance across 2.17 Å (O–Ga, the film's atom first); contacts within 1.17 times their covalent radii and 0.7 Å of both atoms' shortest: O–Ga 1.2 per nm² at 2.17 Å, Sr–Te 1.2 per nm² at 3.35 Å", "structure": {"cell_A": [[-4.849, 6.383, 0.0], [-8.402, -6.383, 0.0], [0.0, 0.0, 60.48]], "symbols": "Te Ga Te Te Te Ga Te Te Ga Te Te Te Ga Te Te Ga Te Te Te Ga Te Te Ga Te Te Te Ga Te Te Ga Te Te Te Ga Te Te Ga Te Te Te Ga Te Te Ga Te Te Te Ga Te Te Ga Te Te Te Ga Te Te Ga Te Te Te Ga Te Te Ga Te Te Te Ga Te O O O O N O O Sr Sr N N O O N O O O O O O O O N O O Sr Sr N N O O N O O O O O O O O N O O Sr Sr N N O O N O O O O O O O O N O O Sr Sr N N O O N O O O O O O O O N O O Sr Sr N N O O N O O O O O O O O N O O Sr Sr N N O O N O O O O O O O O N O O Sr Sr N N O O N O O O O", "substrate_atoms": 70, "positions_from_the_learned_potential_A": [[-11.58, -1.9, 7.22], [-4.32, 2.76, 8.66], [-8.48, -4.59, 8.22], [-9.39, -1.82, 9.02], [-3.3, 0.95, 10.25], [-5.91, 0.62, 10.48], [-4.94, 4.56, 10.89], [-8.64, -4.7, 12.72], [-7.68, -0.8, 13.14], [-10.29, -1.07, 13.47], [-4.37, 1.71, 14.44], [-5.07, 4.5, 15.41], [-9.46, -2.15, 15.74], [-1.87, 1.75, 16.16], [-10.42, -1.02, 17.93], [-2.83, 2.88, 18.35], [-5.44, 2.61, 18.69], [-7.92, -0.98, 19.65], [-2.0, 1.8, 20.62], [-4.61, 1.53, 20.96], [-12.05, -0.95, 21.37], [-5.57, 2.67, 23.15], [-6.39, 0.18, 23.56], [-9.0, -0.09, 23.9], [-3.07, 2.7, 24.87], [-12.18, -0.9, 25.83], [-8.16, -1.17, 26.17], [-8.98, -3.65, 26.58], [-9.08, -0.12, 28.4], [-9.95, -2.56, 28.81], [-4.13, 3.47, 29.26], [-6.42, -0.04, 30.21], [-8.97, -3.65, 31.01], [-3.15, 2.34, 31.46], [-4.09, -0.01, 31.94], [-4.95, -1.9, 7.22], [-6.09, -3.63, 8.66], [-6.7, 1.8, 8.22], [-2.77, -1.82, 9.02], [-9.92, 0.95, 10.25], [-7.69, -5.76, 10.48], [-6.72, -1.83, 10.89], [-6.87, 1.68, 12.72], [-1.06, -0.8, 13.14], [-3.67, -1.07, 13.47], [-6.15, -4.67, 14.44], [-6.85, -1.88, 15.41], [-2.83, -2.15, 15.74], [-8.5, 1.75, 16.16], [-3.79, -1.02, 17.93], [-4.61, -3.5, 18.35], [-7.22, -3.77, 18.69], [-1.3, -0.98, 19.65], [-8.62, 1.8, 20.62], [-6.39, -4.85, 20.96], [-5.42, -0.95, 21.37], [-7.35, -3.72, 23.15], [-13.01, 0.18, 23.56], [-2.37, -0.09, 23.9], [-4.85, -3.68, 24.87], [-5.55, -0.9, 25.83], [-1.54, -1.17, 26.17], [-7.2, 2.73, 26.58], [-2.55, -0.02, 28.28], [-3.25, -2.46, 28.79], [-5.87, -2.8, 29.04], [-13.11, -0.02, 30.11], [-7.35, 2.72, 31.06], [-9.76, 1.81, 30.71], [-10.92, -0.1, 31.85], [-7.95, -2.9, 53.2], [-6.13, -1.69, 53.26], [-7.21, 1.38, 52.17], [-3.07, -0.99, 52.3], [-7.16, -2.07, 52.7], [-7.45, -1.58, 51.54], [-6.17, 4.63, 51.27], [-5.29, -0.08, 51.2], [-9.38, -3.13, 51.04], [-2.43, -1.2, 51.27], [-7.92, 1.47, 51.15], [-9.03, 2.03, 51.16], [-3.34, 2.06, 51.44], [-3.94, 2.75, 50.58], [-7.49, 0.97, 50.05], [-2.92, -0.84, 50.14], [-8.95, -5.53, 50.09], [-7.17, -4.29, 50.04], [-5.01, 2.36, 50.09], [-3.44, 3.84, 50.21], [-9.55, -0.89, 49.71], [-5.3, -2.22, 49.59], [-7.77, -5.34, 49.71], [-12.05, 0.2, 48.99], [-5.47, -0.35, 48.53], [-9.68, 1.73, 48.61], [-5.62, 4.83, 48.68], [-9.45, -1.41, 48.57], [-5.32, -1.59, 48.51], [-9.28, -2.65, 48.47], [-7.43, 3.08, 48.13], [-6.81, 2.2, 47.48], [-9.52, -0.71, 47.56], [-5.21, -2.19, 47.43], [-2.9, -0.4, 47.37], [-1.24, 0.97, 47.27], [-7.44, 1.22, 47.02], [-5.58, 2.3, 47.31], [-3.45, 4.29, 46.99], [-7.11, -4.23, 46.91], [-2.38, 0.62, 46.89], [-2.98, 1.28, 46.0], [-10.08, 1.76, 45.9], [-9.45, -3.2, 45.86], [-5.25, -0.01, 45.86], [-6.46, -4.38, 45.85], [-4.03, 4.37, 45.87], [-5.26, 4.6, 45.82], [-7.52, -1.3, 45.71], [-8.11, -0.64, 44.82], [-3.39, 4.22, 44.8], [-7.04, -4.31, 44.73], [-4.84, -2.33, 44.47], [-2.91, -1.36, 44.76], [-9.32, -0.86, 44.57], [-7.48, 0.24, 44.21], [-5.25, 2.14, 44.28], [-1.02, 0.87, 44.15], [-3.63, -2.2, 44.17], [-7.94, 3.47, 43.29], [-9.65, -3.6, 43.2], [-5.57, 4.78, 43.12], [-9.77, 1.59, 43.12], [-5.18, 1.62, 43.14], [-9.5, -4.83, 43.1], [-5.04, 0.39, 43.04], [-11.6, -0.29, 42.94], [-11.07, -1.01, 42.07], [-5.25, 2.31, 42.09], [-1.02, 1.03, 41.96], [-7.21, -3.44, 42.04], [-5.37, -2.35, 41.67], [-11.78, -1.85, 41.48], [-9.86, -0.87, 41.77], [-7.65, 1.1, 41.51], [-2.91, -1.04, 41.44], [-6.58, -2.57, 41.42], [-7.18, -1.91, 40.52], [-5.88, 4.95, 40.42], [-5.24, -0.01, 40.39], [-9.45, -3.2, 40.38], [-2.26, -1.19, 40.37], [-8.23, 1.18, 40.39], [-9.46, 1.41, 40.35], [-3.32, 1.89, 40.23], [-3.91, 2.55, 39.34], [-7.59, 1.02, 39.32], [-2.82, -1.06, 39.26], [-0.74, 0.86, 38.78], [-7.3, -4.47, 39.21], [-5.09, 2.27, 39.04], [-3.34, 3.51, 38.77], [-9.48, -1.0, 38.78], [-5.16, -2.44, 38.67], [-7.9, -5.43, 38.7], [-12.1, 0.05, 38.11], [-5.26, -0.47, 37.78], [-9.83, 1.49, 37.7], [-5.55, 4.69, 37.72], [-9.45, -1.61, 37.7], [-5.16, -1.73, 37.66], [-9.19, -2.84, 37.68], [-7.51, 3.01, 37.35], [-6.91, 2.16, 36.66], [-9.68, -1.01, 36.63], [-5.06, -2.22, 36.52], [-2.71, -0.76, 36.01], [-0.92, 0.45, 35.86], [-7.44, 1.07, 36.4], [-5.76, 2.42, 36.22], [-3.6, 4.11, 35.12], [-7.07, -4.2, 36.18], [-2.14, 0.31, 35.71], [-2.83, 1.28, 35.27], [-10.22, 1.55, 35.0], [-9.29, -3.22, 35.15], [-5.23, 0.06, 35.24], [-6.53, -4.42, 35.05], [-3.94, 3.71, 34.0], [-5.06, 3.68, 33.56], [-7.25, -1.45, 34.94], [-7.85, -0.76, 34.04], [-2.93, 3.29, 33.23], [-7.2, -4.2, 34.02], [-8.93, -1.19, 33.61], [-7.33, 0.28, 33.63]], "relaxed_positions_A": [[-11.58, -1.9, 7.22], [-4.32, 2.76, 8.66], [-8.48, -4.59, 8.22], [-9.39, -1.82, 9.02], [-3.3, 0.95, 10.25], [-5.91, 0.62, 10.48], [-4.94, 4.56, 10.89], [-8.64, -4.7, 12.72], [-7.68, -0.8, 13.14], [-10.29, -1.07, 13.47], [-4.37, 1.71, 14.44], [-5.07, 4.5, 15.41], [-9.46, -2.15, 15.74], [-1.87, 1.75, 16.16], [-10.42, -1.02, 17.93], [-2.83, 2.88, 18.35], [-5.44, 2.61, 18.69], [-7.92, -0.98, 19.65], [-2.0, 1.8, 20.62], [-4.61, 1.53, 20.96], [-12.05, -0.95, 21.37], [-5.57, 2.67, 23.15], [-6.39, 0.18, 23.56], [-9.0, -0.09, 23.9], [-3.07, 2.7, 24.87], [-12.18, -0.9, 25.83], [-8.16, -1.17, 26.17], [-8.98, -3.65, 26.58], [-9.06, -0.13, 28.44], [-9.98, -2.57, 28.81], [-4.17, 3.5, 29.23], [-6.51, -0.07, 30.21], [-9.05, -3.65, 31.07], [-3.23, 2.34, 31.39], [-4.07, -0.02, 31.92], [-4.95, -1.9, 7.22], [-6.09, -3.63, 8.66], [-6.7, 1.8, 8.22], [-2.77, -1.82, 9.02], [-9.92, 0.95, 10.25], [-7.69, -5.76, 10.48], [-6.72, -1.83, 10.89], [-6.87, 1.68, 12.72], [-1.06, -0.8, 13.14], [-3.67, -1.07, 13.47], [-6.15, -4.67, 14.44], [-6.85, -1.88, 15.41], [-2.83, -2.15, 15.74], [-8.5, 1.75, 16.16], [-3.79, -1.02, 17.93], [-4.61, -3.5, 18.35], [-7.22, -3.77, 18.69], [-1.3, -0.98, 19.65], [-8.62, 1.8, 20.62], [-6.39, -4.85, 20.96], [-5.42, -0.95, 21.37], [-7.35, -3.72, 23.15], [-13.01, 0.18, 23.56], [-2.37, -0.09, 23.9], [-4.85, -3.68, 24.87], [-5.55, -0.9, 25.83], [-1.54, -1.17, 26.17], [-7.2, 2.73, 26.58], [-2.62, -0.02, 28.26], [-3.28, -2.48, 28.78], [-5.92, -2.82, 28.99], [-13.25, -0.02, 30.13], [-7.42, 2.7, 31.07], [-9.83, 1.8, 30.67], [-11.04, -0.06, 31.85], [-7.84, -2.91, 53.06], [-6.02, -1.71, 53.11], [-7.09, 1.36, 52.03], [-2.95, -1.0, 52.15], [-7.04, -2.08, 52.56], [-7.33, -1.6, 51.4], [-6.05, 4.62, 51.12], [-5.17, -0.1, 51.05], [-9.26, -3.15, 50.9], [-2.31, -1.21, 51.12], [-7.8, 1.45, 51.0], [-8.91, 2.01, 51.01], [-3.22, 2.04, 51.3], [-3.82, 2.74, 50.43], [-7.37, 0.96, 49.91], [-2.8, -0.86, 50.0], [-8.83, -5.54, 49.94], [-7.05, -4.3, 49.89], [-4.89, 2.34, 49.95], [-3.32, 3.83, 50.07], [-9.44, -0.91, 49.56], [-5.19, -2.24, 49.44], [-7.65, -5.35, 49.56], [-11.94, 0.19, 48.84], [-5.35, -0.36, 48.39], [-9.57, 1.71, 48.47], [-5.5, 4.81, 48.54], [-9.34, -1.42, 48.43], [-5.21, -1.6, 48.37], [-9.17, -2.67, 48.33], [-7.31, 3.07, 47.99], [-6.69, 2.19, 47.34], [-9.4, -0.72, 47.41], [-5.09, -2.2, 47.28], [-2.78, -0.41, 47.22], [-1.12, 0.96, 47.13], [-7.32, 1.21, 46.88], [-5.46, 2.29, 47.17], [-3.33, 4.28, 46.84], [-6.99, -4.25, 46.77], [-2.26, 0.61, 46.75], [-2.86, 1.27, 45.85], [-9.96, 1.75, 45.75], [-9.33, -3.21, 45.72], [-5.13, -0.03, 45.71], [-6.34, -4.4, 45.7], [-3.91, 4.36, 45.72], [-5.15, 4.59, 45.68], [-7.4, -1.31, 45.57], [-7.99, -0.65, 44.67], [-3.27, 4.2, 44.65], [-6.93, -4.32, 44.58], [-4.72, -2.35, 44.33], [-2.79, -1.38, 44.62], [-9.21, -0.88, 44.42], [-7.37, 0.23, 44.06], [-5.13, 2.12, 44.14], [-0.91, 0.85, 44.0], [-3.51, -2.21, 44.03], [-7.82, 3.45, 43.14], [-9.54, -3.62, 43.05], [-5.45, 4.76, 42.97], [-9.65, 1.57, 42.98], [-5.06, 1.61, 42.99], [-9.39, -4.85, 42.96], [-4.92, 0.37, 42.9], [-11.48, -0.3, 42.8], [-10.95, -1.02, 41.92], [-5.13, 2.29, 41.95], [-0.9, 1.02, 41.82], [-7.09, -3.45, 41.89], [-5.25, -2.36, 41.52], [-11.67, -1.86, 41.33], [-9.74, -0.89, 41.62], [-7.53, 1.09, 41.37], [-2.79, -1.06, 41.29], [-6.46, -2.58, 41.27], [-7.06, -1.92, 40.38], [-5.76, 4.94, 40.28], [-5.13, -0.02, 40.24], [-9.33, -3.22, 40.24], [-2.14, -1.2, 40.23], [-8.11, 1.16, 40.25], [-9.35, 1.4, 40.2], [-3.2, 1.88, 40.09], [-3.79, 2.54, 39.2], [-7.47, 1.01, 39.18], [-2.71, -1.06, 39.12], [-0.66, 0.86, 38.68], [-7.21, -4.48, 39.12], [-4.98, 2.25, 38.89], [-3.23, 3.51, 38.65], [-9.36, -1.02, 38.68], [-5.06, -2.43, 38.6], [-7.82, -5.45, 38.62], [-12.01, 0.03, 38.04], [-5.17, -0.47, 37.67], [-9.76, 1.49, 37.56], [-5.39, 4.66, 37.41], [-9.36, -1.62, 37.59], [-5.08, -1.74, 37.57], [-9.11, -2.85, 37.55], [-7.44, 3.0, 37.24], [-6.86, 2.12, 36.57], [-9.63, -1.0, 36.53], [-5.01, -2.26, 36.44], [-2.63, -0.78, 35.96], [-0.85, 0.45, 35.77], [-7.39, 1.02, 36.36], [-5.7, 2.35, 36.12], [-3.56, 4.09, 35.28], [-7.02, -4.23, 36.1], [-2.08, 0.31, 35.67], [-2.79, 1.28, 35.28], [-10.08, 1.67, 34.96], [-9.27, -3.21, 34.95], [-5.15, 0.01, 35.1], [-6.42, -4.32, 34.98], [-3.97, 3.8, 34.12], [-5.11, 3.96, 33.74], [-7.24, -1.43, 34.93], [-7.82, -0.7, 34.05], [-3.06, 3.31, 33.33], [-7.03, -4.02, 33.95], [-8.91, -1.09, 33.61], [-7.27, 0.33, 33.66]], "largest_force_eV_per_A": 0.201}, "notes_on_the_results": {"warnings": ["In the joined cell, through much of the slab of SrN₂O₆, some distances between neighbours have changed by about 0.3 Å beyond any strain, so it may no longer have the structure that is named."]}, "run_times": ["structure search with the learned potential PET-MAD and D3 (196 atoms): 1,023 s on 16 vCPUs (AMD EPYC).", "r²SCAN+rVV10 potentials and edges of a bulk crystal in our DFT code, 2 runs (7 to 36 atoms): 6 to 7 s each on 16 vCPUs (AMD EPYC, Intel Xeon).", "HSE06 band edges of a bulk crystal in our DFT code (7 atoms): 8 s on 16 vCPUs (AMD EPYC).", "HSE06 band edges of a bulk crystal in our DFT code (36 atoms): 16 s on 60 vCPUs (AMD EPYC).", "r²SCAN+rVV10 relaxation of a slab in our DFT code, 3 runs (70 to 196 atoms): 143 to 1,372 s each on 16 vCPUs (Intel Xeon).", "r²SCAN+rVV10 single point of a slab in our DFT code, 3 runs (70 to 196 atoms): 97 to 536 s each on 16 vCPUs (Intel Xeon)."]}